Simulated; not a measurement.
{"material": "a (110) superlattice of perovskite SrTiO₃ and BaZrO₃, with 1 and 1 planes of cations in turn, stress-free", "wanted": "its energy against competing phases", "series": ["a (110) superlattice of perovskite SrTiO₃ and another oxide, with 1 and 1 planes of cations in turn, stress-free: that oxide changes", "a (hkl) superlattice of perovskite SrTiO₃ and BaZrO₃, with 1 and 1 planes of cations in turn, stress-free: the layers' plane changes", "a (110) superlattice of perovskite SrTiO₃ and BaZrO₃, stress-free: the number of planes of each changes"], "method": "Plane-wave PAW DFT in VASP 6.6.1 (a patched build, r10), at 0 K and without spin, in a neutral periodic cell, Sr₄Ba₄Ti₄Zr₄O₂₄. It has a cutoff of 600 eV, mostly the GW potentials, a correction for Pulay stress, and 8 k-points, moved a quarter of a step off Γ. The learned potential PET-MAD searched for distortions from 34 shaken starts, and PBEsol relaxed its lowest 3 minima and went on from the lowest. Each functional relaxed the atoms and the lattice itself, and went on downhill wherever a vibration at Γ was unstable, alone or with a strain, whose stiffness was taken from the learned potential. So only distortions with this cell's period were tried. Each other phase has its own search and relaxations, in a cell and on a k-mesh of its own. HSE06's energies are for the r²SCAN+rVV10 structures, as PBEsol's on a fine k-mesh plus the hybrid's change from it on a coarse one.", "definitions": "A formula unit is that of the undoped host, SrTiO₃, with its share of any added or missing atoms. Energies have no zero-point or thermal part, and no surfaces. A cell's framework is the bonds of the cations on Ti's sites, up to 1.3 times each one's mean length. The cell counts as its phase while it keeps most of the ideal framework's bonds, gains few others, and keeps roughly its shape, so it may be tilted, distorted, or rebuilt around a dopant. Coordinations are Hoppe's effective ones. Other compounds of these elements, which weren't tried, may lie lower.", "known_errors": ["These energies have no check against measurements for such oxides.", "No superlattice has a check against measurements.", "In four cases, finer k-meshes moved these energies by up to 1.5 meV per formula unit (6% of that difference), and HSE06's by up to 4 meV (1% of that one).", "The learned potential slightly favours polar forms. Of the first 135 cells that were searched again from another seed, two ended lower, by 1 and 4 meV per formula unit. "], "a_formula_unit_could_split_into": {"perovskite SrTiO₃": 0.5, "perovskite BaZrO₃": 0.5}, "its energy over the compounds into which it could split, in meV per formula unit": {"r²SCAN+rVV10": 163.9, "PBEsol": 134.5, "LDA": 158.8, "HSE06": 143.9, "methods_agree_on_the_sign": "yes"}, "each_phase_in_r²SCAN+rVV10": {"perovskite": {"space_group": "Fmm2", "a_b_c_A": [4.033, 4.033, 4.132], "volume_per_formula_unit_A3": 67.21, "mean_bond_A_and_coordination": {"Sr": [2.791, 10.3], "Ba": [2.87, 11.5], "Zr": [2.085, 6.0], "Ti": [1.93, 5.1]}, "framework's_bonds": {"ideal": 48, "lost": 0, "new": 0}, "largest_shift_from_an_ideal_site_A": 0.27, "HSE06_gap_eV": 4.03}, "perovskite SrTiO₃": {"space_group": "Cc", "a_b_c_A": [3.899, 3.899, 3.894], "volume_per_formula_unit_A3": 59.2, "mean_bond_A_and_coordination": {"Sr": [2.743, 11.7], "Ti": [1.949, 5.9]}, "framework's_bonds": {"ideal": 24, "lost": 0, "new": 0}, "largest_shift_from_an_ideal_site_A": 0.13, "HSE06_gap_eV": 3.49}, "perovskite BaZrO₃": {"space_group": "I4/mcm", "a_b_c_A": [4.192, 4.197, 4.192], "volume_per_formula_unit_A3": 73.77, "mean_bond_A_and_coordination": {"Ba": [2.96, 11.9], "Zr": [2.098, 6.0]}, "framework's_bonds": {"ideal": 24, "lost": 0, "new": 0}, "largest_shift_from_an_ideal_site_A": 0.1, "HSE06_gap_eV": 4.75}}, "run_times": ["a search with the learned potential PET-MAD, 3 runs (20 to 40 atoms): 70 to 239 s each on 16 vCPUs (AMD EPYC, Intel Xeon).", "PBEsol relaxation in VASP, 4 runs (40 atoms): 169 to 1,144 s each on 32 vCPUs (AMD EPYC, Intel Xeon).", "PBEsol forces on displaced atoms in VASP, 3 runs (40 atoms): 1,937 to 1,945 s each on 32 vCPUs (AMD EPYC, Intel Xeon).", "r²SCAN+rVV10 relaxation in VASP, 2 runs (40 atoms): 1,429 to 1,488 s each on 32 vCPUs (AMD EPYC, Intel Xeon).", "PBEsol permittivity and Born charges by perturbation theory in VASP, 2 runs (40 atoms): 2,219 to 3,145 s each on 32 vCPUs (AMD EPYC, Intel Xeon).", "r²SCAN+rVV10 forces on displaced atoms in VASP, 4 runs (40 atoms): 1,185 to 1,635 s each on 32 vCPUs (AMD EPYC, Intel Xeon).", "r²SCAN+rVV10 relaxation under constant forces in VASP (40 atoms): 1,210 s on 32 vCPUs (AMD EPYC).", "r²SCAN+rVV10 levels on a fine mesh in VASP (40 atoms): 961 s on 32 vCPUs (AMD EPYC).", "PBEsol relaxation under constant forces in VASP (40 atoms): 362 s on 32 vCPUs (Intel Xeon).", "PBEsol levels on a fine mesh in VASP, 2 runs (40 atoms): 641 to 760 s each on 32 vCPUs (AMD EPYC).", "LDA relaxation in VASP (40 atoms): 511 s on 32 vCPUs (AMD EPYC).", "LDA forces on displaced atoms in VASP (40 atoms): 754 s on 32 vCPUs (Intel Xeon).", "LDA permittivity and Born charges by perturbation theory in VASP (40 atoms): 2,242 s on 32 vCPUs (AMD EPYC).", "LDA relaxation under constant forces in VASP (40 atoms): 315 s on 32 vCPUs (AMD EPYC).", "LDA levels on a fine mesh in VASP (40 atoms): 715 s on 32 vCPUs (AMD EPYC).", "HSE06 single point in VASP, 3 runs (20 to 40 atoms): 317 to 1,008 s each on 32 vCPUs (AMD EPYC, Intel Xeon).", "dielectric-dependent hybrid single point in VASP (40 atoms): 805 s on 32 vCPUs (AMD EPYC).", "PBEsol relaxation in VASP, 6 runs (20 atoms): 125 to 1,376 s each on 16 vCPUs (AMD EPYC, Intel Xeon).", "PBEsol forces on displaced atoms in VASP, 3 runs (20 atoms): 1,087 to 1,289 s each on 16 vCPUs (AMD EPYC).", "r²SCAN+rVV10 relaxation in VASP, 4 runs (20 atoms): 293 to 1,271 s each on 16 vCPUs (AMD EPYC, Intel Xeon).", "PBEsol permittivity and Born charges by perturbation theory in VASP, 2 runs (20 atoms): 784 to 1,308 s each on 16 vCPUs (AMD EPYC).", "r²SCAN+rVV10 forces on displaced atoms in VASP, 5 runs (20 atoms): 593 to 1,099 s each on 16 vCPUs (AMD EPYC).", "LDA relaxation in VASP, 2 runs (20 atoms): 296 to 856 s each on 16 vCPUs (AMD EPYC).", "LDA forces on displaced atoms in VASP, 3 runs (20 atoms): 135 to 508 s each on 16 vCPUs (AMD EPYC).", "PBEsol levels on a fine mesh in VASP, 2 runs (20 atoms): 147 to 176 s each on 16 vCPUs (AMD EPYC, Intel Xeon)."]}